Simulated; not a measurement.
{"formula": "MgP2", "space_group": "Cmce", "property": "lattice thermal conductivity", "of": {"temperature_K": 300}, "method": {"name": "the phonons' Boltzmann equation with three-phonon, four-phonon and isotope scattering, and wave-like tunnelling between branches, on forces from r²SCAN", "program": "The DFT code, phono3py 4.13 and FourPhonon 1.3, with our own scripts for the force constants", "known_error": "In our test of r²SCAN near 300 K on 44 crystals that are bonded in three dimensions, it lay typically 13% above single crystals' measured values and 50% above polycrystals', and one in ten was off by a factor of 2."}, "notes": ["The conductivity is a mean over directions, for the perfect lattice as it is at 0 K, whether or not that survives to this temperature.", "The force constants were fitted to the forces in 78 randomly displaced supercells, with Born charges found by perturbation theory with r²SCAN.", "The strongest bonds set the cubic forces' share, which says little of a loosely held atom.", "The carriers' medians are weighted by the heat that each mode carries, and that of the free path needn't be the product of the other two. These medians follow whichever modes still carry the heat, so more scattering can raise them.", "Branches are counted from the lowest at each wavevector.", "The phonons' mesh has 350 wavevectors, and a listed mode's share of the heat is that of all its equivalent wavevectors together. The modes nearest Γ also stand for the longer waves that the mesh misses, so their shares, and those of the lowest frequencies, depend on the mesh.", "Tunnelling between branches is in the conductivity, and is left out of the shares of the heat and of the medians.", "An element's sites are numbered in the order in which the structure lists them.", "Wavevectors q are in the reciprocal axes of the conventional cell."], "caution": "The crystal's structure or ground state is in some doubt; see the notes after the results.", "values": {"conductivity_W_per_m_K": 3.5, "conductivity_by_axis_W_per_m_K": {"a": 4.0, "b": 2.9, "c": 3.6}, "isotopically_pure_conductivity_W_per_m_K": 3.5, "conductivity_in_100_nm_grains_W_per_m_K": 2.6, "conductivity_by_axis_within_one_100_nm_grain_W_per_m_K": {"a": 2.9, "b": 2.2, "c": 2.6}, "frequency_below_which_heat_is_carried_in_100_nm_grains_cm-1": {"50%": 82, "90%": 203}, "percent_of_heat_by_the_lowest_three_branches_in_100_nm_grains": 59, "lattice_thermal_diffusivity_mm2_per_s": 1.8, "isochoric_heat_capacity_MJ_per_m3_K": 1.92, "heat_carriers": {"median_free_path_nm": 26, "median_speed_km_per_s": 3.8, "median_lifetime_ps": 6.6, "percent_of_heat_capacity_that_carries_half_the_heat": 0.7}, "frequency_below_which_heat_is_carried_cm-1": {"50%": 68, "90%": 178}, "percent_of_heat_by_frequency_cm-1": {"0 to 50": 32, "50 to 75": 23, "75 to 100": 18, "100 to 125": 7, "125 to 150": 5, "150 to 175": 4, "175 to 200": 3, "200 to 225": 1, "225 to 250": 1, "over 250": 5}, "percent_of_heat_by_branch": {"1": 16, "2": 33, "3": 21, "4": 5, "5": 4, "6": 1, "7 to 54": 21}, "modes_that_carry_the_most_heat": [{"branch": 2, "at": "q = (0, 0, 1/5)", "equivalent_wavevectors": 2, "frequency_cm-1": 27, "speed_km_per_s": 4.3, "lifetime_ps": 64, "percent_of_heat": 4.2}, {"branch": 2, "at": "q = (1/7, 0, 0)", "equivalent_wavevectors": 2, "frequency_cm-1": 28, "speed_km_per_s": 4.3, "lifetime_ps": 60, "percent_of_heat": 4.1}, {"branch": 3, "at": "q = (1/7, 0, 0)", "equivalent_wavevectors": 2, "frequency_cm-1": 48, "speed_km_per_s": 7.2, "lifetime_ps": 17, "percent_of_heat": 3.3}, {"branch": 2, "at": "q = (1/7, 1/5, 1/5)", "equivalent_wavevectors": 8, "frequency_cm-1": 50, "speed_km_per_s": 4.0, "lifetime_ps": 15, "percent_of_heat": 3.2}, {"branch": 3, "at": "q = (1/7, 0, 1/5)", "equivalent_wavevectors": 4, "frequency_cm-1": 64, "speed_km_per_s": 6.9, "lifetime_ps": 9.9, "percent_of_heat": 3.1}, {"branch": 3, "at": "q = (0, 1/5, 1/5)", "equivalent_wavevectors": 4, "frequency_cm-1": 68, "speed_km_per_s": 6.4, "lifetime_ps": 9.0, "percent_of_heat": 2.8}, {"branch": 2, "at": "q = (1/7, 1/5, 0)", "equivalent_wavevectors": 4, "frequency_cm-1": 42, "speed_km_per_s": 4.0, "lifetime_ps": 21, "percent_of_heat": 2.6}, {"branch": 1, "at": "q = (1/7, 1/5, 0)", "equivalent_wavevectors": 4, "frequency_cm-1": 42, "speed_km_per_s": 4.0, "lifetime_ps": 19, "percent_of_heat": 2.3}], "heat_capacity_weighted_anharmonic_linewidth_percent_of_frequency": 2.2, "cubic_forces_at_classical_thermal_displacements_percent_of_harmonic": 18, "four_phonon_percent_of_heat_carrying_phonons_scattering": 9, "tunnelling_percent_of_conductivity": 11}, "structure": {"cell": {"a": 7.445, "b": 8.331, "c": 10.891}, "sites": [["Mg", "4a", 0, 0, 0], ["Mg", "8f", 0, 0.1859, 0.357], ["P", "8f", 0, 0.2212, 0.6141], ["P", "16g", 0.2303, 0.0632, 0.6501]], "relaxed_in": "r²SCAN", "starting_structure": "a guess, made by putting other elements into another crystal's structure, and relaxing or resizing it with learned potentials"}, "ground_state": {"method": "r²SCAN", "program": "dft", "energy_above_hull_meV_per_atom": 66, "magnetic_order": "none"}, "notes_on_the_results": {"notes": ["The conductivity would be 10% higher without four-phonon scattering, and unchanged in the relaxation-time approximation.", "Our own correction for the longest sound waves, which phono3py's mesh samples poorly, gives 14% of the conductivity.", "The grains' walls are taken to scatter every phonon. The conductivity in grains includes 0.37 W/(m K) of tunnelling, which was calculated again with the walls' scattering added to the modes' widths. The values by axis within one grain include tunnelling.", "Tunnelling isn't calculated again for the mean values without four-phonon scattering and with one isotope of each element, but is held at 0.37 W/(m K).", "By the fitted force constants, the lowest optical mode at Γ is 100 cm⁻¹, moving the atoms mostly along a, with 78% of its kinetic energy on P (50% on P2 and 28% on P1) and 22% on Mg (22% on Mg2); and the lowest mode of the waves that double the cell, at q = (0, 0, 1/2), is 60 cm⁻¹, moving the atoms mostly along b, with 72% of its kinetic energy on P (48% on P2 and 24% on P1) and 28% on Mg (19% on Mg2). A mode can be low because its atoms are heavy, so these shares needn't show which atom is held most loosely.", "A separate calculation of its harmonic spectrum, by frozen waves, found no imaginary mode at its own wavevectors.", "The remaining notes are on the crystal's structure and ground state.", "Another structure of this formula, one built by analogy with a form of ZnP₂, in space group P4_32_12, lies 5 meV per atom below the crystal.", "At its size, the gap in r²SCAN is typically 20 to 40% too narrow, by our tests, and can be under half the real one."]}, "run_times": {"this_property": ["Drawing of randomly displaced supercells: 2 s on 4 vCPUs (AMD EPYC).", "r²SCAN single point, 82 runs: from 6 s (54 atoms, 2×2×2 k-mesh) to 22 s (90 atoms, 2×2×2 k-mesh) on 16 vCPUs (AMD EPYC), summing to 18 min.", "r²SCAN DFPT permittivity and Born charges with their ground state (18 atoms, 72 k-points, 200-point k-mesh for the density and further k-points of its own for the field's response): 76 s on 16 vCPUs (AMD EPYC).", "phono3py and FourPhonon, phonon Boltzmann transport with three-phonon scattering and randomly sampled four-phonon processes, after a fit of force constants to given forces (18 atoms, 350 three-phonon q-points): 4.0 min on 16 vCPUs (AMD EPYC).", "Together these used 6.2 vCPU-hours."]}}